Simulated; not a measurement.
{"material": "F-43m BP(110) on R-3c Cr₂O₃(10-11)", "family": "junctions of semiconductors and insulators", "design": {"substrate": "Cr2O3", "film": "BP", "fit": 1}, "method": "One abrupt interface between two stoichiometric slabs in vacuum, at 0 K, with the film strained to the substrate. Indices are on the axes of each space group's standard setting. Each crystal was relaxed beforehand in r²SCAN+rVV10 in VASP. The learned potential PET-MAD ranked its faces and endings, and with D3 chose the arrangement, and but for magnetic metals and some other magnets set the film's thinning and inner displacements and each slab's far face, which DFT holds as they are. r²SCAN+rVV10 in our DFT code (PAW, 480 eV, dipole correction) relaxed up to 6 Å on each side of the interface, and the same atoms of each slab alone, for up to three pairs of endings. The values are those of the pair with the highest work of separation less the cost of its two cuts, which is the potential's less what the bare slabs gain in DFT. Band edges are those of the unstrained bulk crystals in HSE06, plus any spin–orbit shift from r²SCAN in VASP, lined up by the atoms' potentials in each slab's middle, and followed to the interface along any field there.", "check_against_measurements": {"summary": "The valence offsets were compared with published measurements on 103 pairs, whatever face was measured, and the conduction offsets on 40, many of them derived from measured gaps. They were 0.91 and 0.93 eV off (root mean square). Half of the valence offsets were within 0.38 eV, but 19 missed by over 1 eV, and the worst by 3.9 eV. Sorted afterwards, those with a face that is said to be made neutral by a partly filled plane, or with a warning of a field, did no better than predicting no change, and those with a gap of over 6 eV were about 1.2 eV off. The work and the dipole are unchecked. About a fifth of the library was added after this comparison: most of its magnets, ordered alloys and semimetals, every crystal of over 24 atoms, and those with Pr, Nd or a noble gas.", "properties": {"valence offset": {"bar": "missed, with a mean error in a change of 0.92 eV, against a bar of 0.35 and 1.76 for predicting no change", "least_change_taken_as_resolved": "0.95 eV"}, "conduction offset": {"bar": "missed, with a mean error in a change of 0.70 eV, against a bar of 0.35 and 1.42 for predicting no change", "least_change_taken_as_resolved": "0.95 eV"}}}, "known_limit": "Our DFT code often warns that a k-mesh, which is shifted off Γ, lacks the crystal's symmetry. For 107 bulk crystals with that warning, the HSE06 gaps were within 0.1 eV of VASP's. Its effect on the slabs is untested.", "warnings": ["HSE06 can miss a magnet's gap by over 1 eV. It makes those of iron(III)'s and chromium(III)'s oxides too wide, and those of manganese(II)'s compounds too narrow.", "Nothing tests how far the two crystals would react in time, or whether this interface could be grown. Other faces, endings or oxygen contents can give very different values."], "caution": "Some of these results are doubtful; see the notes after them.", "substrate": {"formula": "Cr2O3", "space_group": "R-3c", "lattice_lengths_A": [4.943, 4.943, 13.626], "face": "(10-11)", "cells_in_the_ending": 1, "outer_planes_before_relaxing": "O, Cr at 0.4 Å, O at 0.8 Å, Cr at 1.2 Å", "on_the_relaxed_bare_face": "each element's outermost atom lies at a depth of 0.0 Å for O and 0.6 Å for Cr", "space_group_note": "The group is that without the spins. The cell was relaxed in a magnetic order of lower symmetry.", "hse06_gap_eV": 4.54, "r2scan_rvv10_gap_without_spin_orbit_coupling_eV": 2.59, "spin_orbit_coupling_included": false, "bare_ionisation_energy_eV": 7.27, "bare_electron_affinity_eV": 2.72}, "film": {"formula": "BP", "space_group": "F-43m", "lattice_lengths_A": [4.527, 4.527, 4.527], "face": "(110)", "cells_in_the_ending": 1, "outer_planes_before_relaxing": "BP, BP at 1.6 Å", "on_the_relaxed_bare_face": "each element's outermost atom lies at a depth of 0.0 Å for P and 0.5 Å for B", "note": "The lattice lengths are the unstrained crystal's, and the bare levels the strained film's.", "hse06_gap_eV": 1.95, "r2scan_rvv10_gap_without_spin_orbit_coupling_eV": 1.38, "spin_orbit_coupling_included": false, "bare_ionisation_energy_eV": 6.0, "bare_electron_affinity_eV": 4.05}, "fit": "5 cells of BP(110) on 3 of Cr₂O₃(10-11), with [1-1-2] along [1-10-1], in 70.6 Å² and 275 atoms; the film is strained by +1.1% and −3.6% in the plane and +0.9% along its normal", "values": {"valence_offset_eV": 2.44, "conduction_offset_eV": -0.16, "work_of_separation_J_per_m2": 2.71, "shortest_distance_across_A": 1.43, "interface_dipole_eV": 1.17, "alignment": "straddling (type I), with the lower conduction edge in BP and the higher valence edge in BP"}, "standard_errors": {}, "definitions": {"valence_offset_eV": "The film's valence edge less the substrate's.", "conduction_offset_eV": "The film's conduction edge less the substrate's.", "work_of_separation_J_per_m2": "The energy to part the interface into two relaxed slabs, with the film still strained.", "shortest_distance_across_A": "The shortest distance between an atom of the substrate and one of the film.", "interface_dipole_eV": "How far joining raises the film's levels against the substrate's, from where a common vacuum level puts them."}, "search": ["the learned potential PET-MAD, with D3's dispersion, relaxed 32 placings, and has a work of separation of 2.44 J/m² for this one", "Cr₂O₃ ends, before relaxing and in one cell of its face, in O, Cr at 0.4 Å, O at 0.8 Å, Cr at 1.2 Å", "BP ends, before relaxing and in one cell of its face, in BP, BP at 1.6 Å", "the potential has no spin, and was given Ga in place of Cr"], "other_endings": [], "bonding": "shortest distance across 1.43 Å (B–O, the film's atom first); contacts within 1.17 times their covalent radii and 0.7 Å of both atoms' shortest: B–O 7.1 per nm² at 1.43–1.48 Å, P–Cr 8.5 per nm² at 2.29–2.83 Å", "magnetism": ["bulk Cr₂O₃ is antiferromagnetic, with 2.8 µB on Cr, which came lowest from 10 collinear starts in VASP's r²SCAN before it was relaxed, by 23 meV for each magnetic atom; longer and non-collinear orders weren't tried, and the real crystal's may differ", "in our DFT code's spheres, which differ from VASP's, its magnetic atoms nearest the interface have 2.1 to 2.4 µB on Cr, against 2.1 µB on Cr at the bare face; inside the slab they have 2.3 to 2.4 µB on Cr", "Cr₂O₃'s cells are counted as magnetic ones, and its slab's moments needn't cancel", "with spins started as in the bulk, the joined cell has 0.0 µB, and its parts 0.0"], "moments_of_the_structures_atoms_bohr_magnetons": [-0.01, -2.03, -0.01, 2.01, -0.01, 0.02, -2.31, -0.01, 2.21, 0.0, -0.0, -2.28, 0.01, 2.37, -0.0, 0.01, -2.3, -0.0, 2.34, -0.0, 0.0, -2.34, -0.0, 2.34, -0.0, 0.0, -2.35, -0.0, 2.34, -0.0, -0.0, -2.35, 0.01, 2.35, 0.01, 0.0, -2.34, 0.01, 2.4, 0.01, 0.01, -2.34, 0.01, 2.31, -0.0, -0.01, -2.02, -0.01, 2.01, -0.01, 0.02, -2.31, -0.01, 2.21, 0.0, -0.0, -2.28, 0.01, 2.37, -0.0, 0.01, -2.3, -0.0, 2.34, -0.0, 0.0, -2.34, -0.0, 2.34, 0.0, 0.0, -2.35, -0.0, 2.32, -0.01, 0.0, -2.31, -0.0, 2.33, -0.01, 0.0, -2.29, -0.01, 2.24, -0.0, 0.0, -2.14, -0.0, 2.18, -0.01, -0.01, -2.02, -0.01, 2.01, -0.01, 0.02, -2.31, -0.01, 2.21, 0.0, -0.0, -2.28, 0.01, 2.37, -0.0, 0.01, -2.3, -0.0, 2.34, -0.0, 0.0, -2.34, -0.0, 2.34, -0.0, -0.0, -2.34, 0.0, 2.35, 0.0, -0.0, -2.32, -0.0, 2.29, 0.0, 0.01, -2.33, 0.0, 2.32, -0.03, 0.02, -2.38, -0.0, 2.25, -0.01, -0.0, -0.0, -0.0, -0.0, -0.0, -0.0, -0.0, -0.0, 0.0, -0.0, -0.0, -0.0, 0.0, -0.0, -0.0, -0.0, 0.0, -0.0, -0.0, -0.0, 0.0, -0.0, 0.0, 0.0, -0.0, -0.0, 0.0, 0.03, -0.0, -0.0, -0.0, -0.0, -0.0, -0.0, -0.0, -0.0, -0.0, -0.0, -0.0, -0.0, -0.0, -0.0, -0.0, -0.0, -0.0, -0.0, -0.0, -0.0, -0.0, -0.0, -0.0, -0.0, 0.01, -0.01, 0.01, -0.04, -0.0, -0.0, -0.0, -0.0, 0.0, -0.0, -0.0, -0.0, 0.0, -0.0, -0.0, -0.0, 0.0, -0.0, -0.0, -0.0, 0.0, -0.0, -0.0, -0.0, 0.0, -0.0, -0.0, 0.0, -0.0, -0.0, 0.01, 0.05, -0.0, -0.0, -0.0, -0.0, -0.0, -0.0, -0.0, -0.0, -0.0, -0.0, -0.0, -0.0, -0.0, -0.0, -0.0, -0.0, 0.0, -0.0, -0.0, -0.0, 0.0, 0.0, 0.0, 0.0, 0.01, 0.01, 0.01, -0.01, -0.0, -0.0, -0.0, -0.0, -0.0, -0.0, -0.0, -0.0, -0.0, -0.0, -0.0, -0.0, -0.0, -0.0, -0.0, -0.0, -0.0, -0.0, -0.0, -0.0, -0.0, -0.0, -0.0, -0.0, -0.0, -0.01, 0.0, -0.04], "structure": {"cell_A": [[2.472, 4.761, 0.0], [-12.358, 4.761, 0.0], [0.0, 0.0, 53.76]], "symbols": "O Cr O Cr O O Cr O Cr O O Cr O Cr O O Cr O Cr O O Cr O Cr O O Cr O Cr O O Cr O Cr O O Cr O Cr O O Cr O Cr O O Cr O Cr O O Cr O Cr O O Cr O Cr O O Cr O Cr O O Cr O Cr O O Cr O Cr O O Cr O Cr O O Cr O Cr O O Cr O Cr O O Cr O Cr O O Cr O Cr O O Cr O Cr O O Cr O Cr O O Cr O Cr O O Cr O Cr O O Cr O Cr O O Cr O Cr O O Cr O Cr O B P B P B P B P B P B P B P B P B P B P B P B P B P B P B P B P B P B P B P B P B P B P B P B P B P B P B P B P B P B P B P B P B P B P B P B P B P B P B P B P B P B P B P B P B P B P B P B P B P B P B P B P B P B P B P B P B P B P B P B P B P B P B P B P B P B P B P B P B P B P", "substrate_atoms": 135, "positions_from_the_learned_potential_A": [[-3.89, 4.79, 6.55], [-7.35, 4.16, 7.32], [-8.6, 7.54, 7.42], [-4.63, 5.93, 7.76], [-6.45, 5.68, 8.06], [-8.2, 3.4, 8.87], [-7.38, 7.29, 8.98], [-3.87, 5.92, 9.53], [-7.43, 4.56, 10.12], [-8.15, 8.59, 10.3], [-6.65, 6.32, 10.77], [-4.95, 5.57, 11.13], [-8.4, 4.18, 11.67], [-7.41, 7.66, 12.0], [-4.18, 6.79, 12.39], [-10.65, 4.56, 12.86], [-7.41, 3.68, 13.25], [-6.46, 7.18, 13.64], [-4.94, 5.92, 14.04], [-3.23, 5.05, 14.43], [-6.65, 2.82, 14.9], [-7.41, 6.71, 15.29], [-5.89, 5.44, 15.68], [-7.41, 4.18, 16.08], [-6.65, 8.07, 16.47], [-3.23, 5.84, 16.94], [-4.94, 4.97, 17.33], [-8.94, 8.47, 17.73], [-7.41, 7.2, 18.12], [-5.7, 6.33, 18.51], [-9.13, 4.1, 18.98], [-7.42, 3.3, 19.3], [-8.37, 6.75, 19.82], [-4.93, 5.39, 20.24], [-11.56, 4.57, 20.57], [-5.7, 7.17, 21.1], [-7.43, 6.48, 21.46], [-4.01, 4.93, 22.04], [-7.35, 3.81, 22.1], [-8.06, 7.72, 22.82], [-6.66, 5.41, 23.05], [-9.97, 4.79, 23.55], [-8.75, 3.78, 24.6], [-6.77, 6.7, 24.41], [-4.99, 5.94, 24.8], [-8.83, 4.79, 6.55], [-9.82, 8.92, 7.32], [-1.18, 2.78, 7.42], [-9.57, 5.93, 7.76], [-11.4, 5.68, 8.06], [1.69, 3.4, 8.87], [0.04, 2.53, 8.98], [-8.81, 5.92, 9.53], [-9.9, 9.32, 10.12], [-0.74, 3.83, 10.3], [0.76, 1.56, 10.77], [-9.89, 5.57, 11.13], [1.49, 4.18, 11.67], [0.0, 2.9, 12.0], [-9.13, 6.79, 12.39], [-0.76, 4.56, 12.86], [-9.89, 8.44, 13.25], [0.95, 2.42, 13.64], [-9.89, 5.92, 14.04], [-8.17, 5.05, 14.43], [-9.13, 7.58, 14.9], [0.0, 1.95, 15.29], [-10.84, 5.44, 15.68], [-9.89, 8.94, 16.08], [0.76, 3.31, 16.47], [-8.17, 5.84, 16.94], [-9.89, 4.97, 17.33], [-1.52, 3.71, 17.73], [0.0, 2.44, 18.12], [-10.65, 6.33, 18.51], [0.76, 4.1, 18.98], [-9.89, 8.08, 19.32], [-0.98, 2.05, 19.75], [-9.88, 5.42, 20.19], [-1.78, 4.65, 20.53], [-10.64, 7.13, 21.0], [-0.05, 1.65, 21.37], [-8.92, 5.05, 21.93], [-9.76, 8.39, 22.17], [-0.93, 2.89, 22.64], [-11.68, 5.45, 22.98], [0.06, 4.51, 23.09], [1.44, 3.39, 23.57], [0.46, 2.01, 24.33], [-10.19, 6.19, 24.89], [1.05, 4.79, 6.55], [-2.4, 4.16, 7.32], [-6.13, 2.78, 7.42], [-2.16, 1.17, 7.76], [-1.51, 5.68, 8.06], [-3.26, 3.4, 8.87], [-4.91, 2.53, 8.98], [-1.4, 1.16, 9.53], [-2.49, 4.56, 10.12], [-5.68, 3.83, 10.3], [-1.71, 6.32, 10.77], [-0.01, 5.57, 11.13], [-3.45, 4.18, 11.67], [-4.94, 2.9, 12.0], [-1.71, 2.03, 12.39], [-5.7, 4.56, 12.86], [-2.47, 3.68, 13.25], [-3.99, 2.42, 13.64], [-2.47, 1.16, 14.04], [1.71, 5.05, 14.43], [-1.71, 2.82, 14.9], [-4.94, 1.95, 15.29], [-0.95, 5.44, 15.68], [-2.47, 4.18, 16.08], [-4.18, 3.31, 16.47], [-0.76, 1.08, 16.94], [0.0, 4.97, 17.33], [-6.46, 3.71, 17.73], [-4.94, 2.44, 18.12], [-3.23, 1.57, 18.51], [-4.18, 4.1, 18.98], [-2.47, 3.34, 19.3], [-3.47, 6.74, 19.84], [-0.07, 5.44, 20.11], [-6.66, 4.64, 20.52], [-3.31, 2.41, 21.03], [-2.54, 6.47, 21.51], [0.96, 5.09, 21.62], [-2.5, 3.74, 22.08], [-5.82, 2.91, 22.75], [-1.63, 5.44, 22.96], [-5.08, 4.37, 23.76], [-3.46, 3.22, 24.54], [-1.5, 6.19, 24.63], [0.12, 5.2, 24.85], [-5.33, 3.9, 46.73], [-5.25, 5.75, 47.21], [-4.31, 6.15, 45.45], [-6.55, 3.3, 45.42], [-5.54, 3.77, 43.79], [-5.3, 5.69, 43.81], [-4.31, 6.14, 42.19], [-6.54, 3.3, 42.19], [-5.54, 3.76, 40.58], [-5.3, 5.68, 40.58], [-4.31, 6.14, 38.96], [-6.54, 3.3, 38.96], [-5.54, 3.76, 37.35], [-5.3, 5.68, 37.35], [-4.31, 6.14, 35.74], [-6.54, 3.3, 35.73], [-5.54, 3.76, 34.12], [-5.3, 5.68, 34.12], [-4.31, 6.14, 32.51], [-6.54, 3.3, 32.51], [-5.54, 3.77, 30.89], [-5.3, 5.69, 30.9], [-4.29, 6.17, 29.3], [-6.52, 3.32, 29.27], [-5.51, 3.8, 27.66], [-5.3, 5.72, 27.71], [-4.34, 6.25, 26.08], [-6.4, 3.39, 25.99], [-1.38, 5.81, 46.73], [-3.77, 2.89, 47.21], [-2.83, 3.29, 45.45], [-2.6, 5.21, 45.42], [-1.59, 5.67, 43.79], [-3.82, 2.83, 43.81], [-2.82, 3.29, 42.19], [-2.58, 5.2, 42.19], [-1.59, 5.67, 40.58], [-3.82, 2.82, 40.58], [-2.82, 3.29, 38.96], [-2.58, 5.2, 38.96], [-1.59, 5.67, 37.35], [-3.82, 2.82, 37.35], [-2.82, 3.29, 35.74], [-2.58, 5.2, 35.73], [-1.59, 5.67, 34.12], [-3.82, 2.82, 34.12], [-2.82, 3.29, 32.51], [-2.58, 5.2, 32.51], [-1.58, 5.68, 30.92], [-3.81, 2.83, 30.88], [-2.8, 3.31, 29.26], [-2.57, 5.23, 29.34], [-1.58, 5.7, 27.76], [-3.78, 2.86, 27.63], [-2.77, 3.4, 25.89], [-2.67, 5.28, 26.25], [-10.77, 4.86, 46.73], [-10.69, 6.7, 47.21], [-9.75, 7.1, 45.45], [-9.52, 9.02, 45.42], [-10.98, 4.72, 43.79], [-10.74, 6.64, 43.81], [-9.74, 7.1, 42.19], [-9.5, 9.01, 42.19], [-10.98, 4.72, 40.58], [-10.74, 6.63, 40.58], [-9.74, 7.1, 38.96], [-9.5, 9.01, 38.96], [-10.98, 4.72, 37.35], [-10.74, 6.63, 37.35], [-9.74, 7.1, 35.74], [-9.5, 9.01, 35.73], [-10.98, 4.72, 34.12], [-10.74, 6.63, 34.12], [-9.74, 7.1, 32.51], [-9.5, 9.01, 32.51], [-10.99, 4.7, 30.88], [-10.74, 6.62, 30.9], [-9.76, 7.06, 29.28], [-9.51, 8.98, 29.26], [-11.06, 4.64, 27.6], [-10.76, 6.57, 27.67], [-9.71, 6.95, 26.03], [-9.59, 8.93, 25.96], [0.11, 2.95, 46.73], [0.19, 4.8, 47.21], [1.13, 5.2, 45.45], [-1.12, 2.35, 45.42], [-0.11, 2.81, 43.79], [0.14, 4.73, 43.81], [1.13, 5.19, 42.19], [-1.1, 2.35, 42.19], [-0.11, 2.81, 40.58], [0.14, 4.73, 40.58], [1.13, 5.19, 38.96], [-1.1, 2.35, 38.96], [-0.11, 2.81, 37.35], [0.14, 4.73, 37.35], [1.13, 5.19, 35.74], [-1.1, 2.35, 35.73], [-0.11, 2.81, 34.12], [0.14, 4.73, 34.12], [1.13, 5.19, 32.51], [-1.1, 2.35, 32.51], [-0.1, 2.81, 30.9], [0.14, 4.73, 30.9], [1.14, 5.19, 29.28], [-1.09, 2.35, 29.29], [-0.08, 2.82, 27.68], [0.13, 4.73, 27.69], [1.04, 5.21, 26.02], [-1.04, 2.37, 26.06], [-6.81, 6.76, 46.73], [-9.2, 3.84, 47.21], [-8.26, 4.24, 45.45], [-8.04, 6.16, 45.42], [-7.03, 6.62, 43.79], [-9.25, 3.78, 43.81], [-8.26, 4.24, 42.19], [-8.02, 6.16, 42.19], [-7.03, 6.62, 40.58], [-9.25, 3.78, 40.58], [-8.26, 4.24, 38.96], [-8.02, 6.16, 38.96], [-7.03, 6.62, 37.35], [-9.25, 3.78, 37.35], [-8.26, 4.24, 35.74], [-8.02, 6.16, 35.73], [-7.03, 6.62, 34.12], [-9.25, 3.78, 34.12], [-8.26, 4.24, 32.51], [-8.02, 6.16, 32.51], [-7.03, 6.61, 30.91], [-9.26, 3.77, 30.88], [-8.27, 4.23, 29.24], [-8.03, 6.15, 29.31], [-7.01, 6.6, 27.75], [-9.28, 3.75, 27.61], [-8.18, 4.18, 25.96], [-7.99, 6.11, 26.2]], "relaxed_positions_A": [[-3.89, 4.79, 6.55], [-7.35, 4.16, 7.32], [-8.6, 7.54, 7.42], [-4.63, 5.93, 7.76], [-6.45, 5.68, 8.06], [-8.2, 3.4, 8.87], [-7.38, 7.29, 8.98], [-3.87, 5.92, 9.53], [-7.43, 4.56, 10.12], [-8.15, 8.59, 10.3], [-6.65, 6.32, 10.77], [-4.95, 5.57, 11.13], [-8.4, 4.18, 11.67], [-7.41, 7.66, 12.0], [-4.18, 6.79, 12.39], [-10.65, 4.56, 12.86], [-7.41, 3.68, 13.25], [-6.46, 7.18, 13.64], [-4.94, 5.92, 14.04], [-3.23, 5.05, 14.43], [-6.65, 2.82, 14.9], [-7.41, 6.71, 15.29], [-5.89, 5.44, 15.68], [-7.41, 4.18, 16.08], [-6.65, 8.07, 16.47], [-3.23, 5.84, 16.94], [-4.94, 4.97, 17.33], [-8.94, 8.47, 17.73], [-7.41, 7.2, 18.12], [-5.7, 6.33, 18.51], [-9.13, 4.1, 18.98], [-7.42, 3.23, 19.38], [-8.33, 6.74, 19.8], [-4.93, 5.47, 20.21], [-11.54, 4.6, 20.45], [-5.66, 7.14, 21.07], [-7.41, 6.29, 21.48], [-4.0, 4.99, 21.89], [-7.31, 3.78, 22.22], [-8.01, 7.7, 22.79], [-6.59, 5.36, 23.05], [-10.12, 4.75, 23.77], [-8.57, 4.01, 24.62], [-6.57, 6.99, 24.06], [-4.88, 6.24, 24.68], [-8.83, 4.79, 6.55], [-9.82, 8.92, 7.32], [-1.18, 2.78, 7.42], [-9.57, 5.93, 7.76], [-11.4, 5.68, 8.06], [1.69, 3.4, 8.87], [0.04, 2.53, 8.98], [-8.81, 5.92, 9.53], [-9.9, 9.32, 10.12], [-0.74, 3.83, 10.3], [0.76, 1.56, 10.77], [-9.89, 5.57, 11.13], [1.49, 4.18, 11.67], [0.0, 2.9, 12.0], [-9.13, 6.79, 12.39], [-0.76, 4.56, 12.86], [-9.89, 8.44, 13.25], [0.95, 2.42, 13.64], [-9.89, 5.92, 14.04], [-8.17, 5.05, 14.43], [-9.13, 7.58, 14.9], [0.0, 1.95, 15.29], [-10.84, 5.44, 15.68], [-9.89, 8.94, 16.08], [0.76, 3.31, 16.47], [-8.17, 5.84, 16.94], [-9.89, 4.97, 17.33], [-1.52, 3.71, 17.73], [0.0, 2.44, 18.12], [-10.65, 6.33, 18.51], [0.76, 4.1, 18.98], [-9.87, 7.98, 19.35], [-1.0, 1.97, 19.71], [-9.83, 5.46, 20.19], [-1.77, 4.59, 20.53], [-10.61, 7.12, 20.99], [0.0, 1.5, 21.29], [-8.86, 5.02, 21.9], [-9.76, 8.48, 22.1], [-0.78, 2.79, 22.54], [-11.6, 5.43, 22.83], [0.02, 4.44, 23.24], [1.54, 3.5, 23.61], [0.48, 2.06, 24.11], [-10.13, 6.42, 24.81], [1.05, 4.79, 6.55], [-2.4, 4.16, 7.32], [-6.13, 2.78, 7.42], [-2.16, 1.17, 7.76], [-1.51, 5.68, 8.06], [-3.26, 3.4, 8.87], [-4.91, 2.53, 8.98], [-1.4, 1.16, 9.53], [-2.49, 4.56, 10.12], [-5.68, 3.83, 10.3], [-1.71, 6.32, 10.77], [-0.01, 5.57, 11.13], [-3.45, 4.18, 11.67], [-4.94, 2.9, 12.0], [-1.71, 2.03, 12.39], [-5.7, 4.56, 12.86], [-2.47, 3.68, 13.25], [-3.99, 2.42, 13.64], [-2.47, 1.16, 14.04], [1.71, 5.05, 14.43], [-1.71, 2.82, 14.9], [-4.94, 1.95, 15.29], [-0.95, 5.44, 15.68], [-2.47, 4.18, 16.08], [-4.18, 3.31, 16.47], [-0.76, 1.08, 16.94], [0.0, 4.97, 17.33], [-6.46, 3.71, 17.73], [-4.94, 2.44, 18.12], [-3.23, 1.57, 18.51], [-4.18, 4.1, 18.98], [-2.49, 3.22, 19.35], [-3.43, 6.75, 19.78], [-0.03, 5.46, 20.13], [-6.65, 4.6, 20.58], [-3.26, 2.34, 21.02], [-2.53, 6.27, 21.44], [0.99, 4.95, 21.67], [-2.48, 3.72, 22.15], [-5.5, 2.83, 22.82], [-1.7, 5.27, 22.92], [-4.98, 4.53, 23.75], [-3.28, 3.63, 24.44], [-1.44, 6.66, 24.11], [0.29, 5.73, 24.61], [-5.09, 4.31, 46.54], [-5.0, 6.15, 47.02], [-4.07, 6.56, 45.26], [-6.31, 3.71, 45.23], [-5.3, 4.17, 43.61], [-5.05, 6.09, 43.63], [-4.06, 6.55, 42.01], [-6.29, 3.71, 42.01], [-5.3, 4.17, 40.39], [-5.06, 6.09, 40.39], [-4.06, 6.55, 38.78], [-6.29, 3.71, 38.78], [-5.3, 4.17, 37.16], [-5.06, 6.09, 37.16], [-4.06, 6.55, 35.55], [-6.29, 3.71, 35.55], [-5.3, 4.17, 33.94], [-5.06, 6.09, 33.94], [-4.06, 6.55, 32.32], [-6.29, 3.71, 32.32], [-5.3, 4.18, 30.71], [-5.05, 6.09, 30.72], [-4.04, 6.57, 29.12], [-6.28, 3.72, 29.09], [-5.26, 4.19, 27.49], [-5.04, 6.11, 27.53], [-4.12, 6.6, 25.85], [-6.18, 3.75, 25.85], [-1.13, 6.21, 46.54], [-3.52, 3.3, 47.02], [-2.58, 3.7, 45.26], [-2.35, 5.61, 45.23], [-1.35, 6.08, 43.61], [-3.57, 3.24, 43.63], [-2.58, 3.69, 42.01], [-2.34, 5.61, 42.01], [-1.34, 6.07, 40.39], [-3.57, 3.23, 40.39], [-2.58, 3.69, 38.78], [-2.34, 5.61, 38.78], [-1.34, 6.07, 37.16], [-3.57, 3.23, 37.16], [-2.58, 3.69, 35.55], [-2.34, 5.61, 35.55], [-1.34, 6.07, 33.94], [-3.57, 3.23, 33.94], [-2.58, 3.69, 32.32], [-2.34, 5.61, 32.32], [-1.33, 6.09, 30.72], [-3.57, 3.25, 30.7], [-2.55, 3.72, 29.09], [-2.32, 5.64, 29.12], [-1.32, 6.13, 27.51], [-3.53, 3.28, 27.46], [-2.57, 3.82, 25.73], [-2.38, 5.72, 25.97], [-10.53, 5.26, 46.54], [-10.44, 7.11, 47.02], [-9.5, 7.51, 45.26], [-9.27, 9.42, 45.23], [-10.74, 5.13, 43.61], [-10.49, 7.04, 43.63], [-9.5, 7.5, 42.01], [-9.26, 9.42, 42.01], [-10.74, 5.12, 40.39], [-10.49, 7.04, 40.39], [-9.5, 7.5, 38.78], [-9.26, 9.42, 38.78], [-10.74, 5.12, 37.16], [-10.49, 7.04, 37.16], [-9.5, 7.5, 35.55], [-9.26, 9.42, 35.55], [-10.74, 5.12, 33.94], [-10.49, 7.04, 33.94], [-9.5, 7.5, 32.32], [-9.26, 9.42, 32.32], [-10.75, 5.11, 30.69], [-10.5, 7.02, 30.72], [-9.53, 7.46, 29.1], [-9.28, 9.38, 29.06], [-10.83, 5.03, 27.39], [-10.53, 6.96, 27.5], [-9.55, 7.24, 25.83], [-9.33, 9.23, 25.69], [0.35, 3.36, 46.54], [0.43, 5.2, 47.02], [1.37, 5.6, 45.26], [-0.87, 2.76, 45.23], [0.14, 3.22, 43.61], [0.38, 5.14, 43.63], [1.37, 5.6, 42.01], [-0.85, 2.75, 42.01], [0.14, 3.22, 40.39], [0.38, 5.14, 40.39], [1.37, 5.6, 38.78], [-0.85, 2.75, 38.78], [0.14, 3.22, 37.16], [0.38, 5.14, 37.16], [1.37, 5.6, 35.55], [-0.85, 2.75, 35.55], [0.14, 3.22, 33.94], [0.38, 5.14, 33.94], [1.37, 5.6, 32.32], [-0.85, 2.75, 32.32], [0.14, 3.23, 30.72], [0.39, 5.15, 30.7], [1.39, 5.62, 29.08], [-0.84, 2.78, 29.1], [0.15, 3.26, 27.5], [0.41, 5.18, 27.46], [1.24, 5.73, 25.72], [-0.82, 2.89, 25.87], [-6.57, 7.17, 46.54], [-8.96, 4.25, 47.02], [-8.02, 4.65, 45.26], [-7.79, 6.57, 45.23], [-6.78, 7.03, 43.61], [-9.01, 4.19, 43.63], [-8.02, 4.65, 42.01], [-7.77, 6.56, 42.01], [-6.78, 7.03, 40.39], [-9.01, 4.18, 40.39], [-8.02, 4.65, 38.78], [-7.77, 6.56, 38.78], [-6.78, 7.03, 37.16], [-9.01, 4.18, 37.16], [-8.02, 4.65, 35.55], [-7.77, 6.56, 35.55], [-6.78, 7.03, 33.94], [-9.01, 4.18, 33.94], [-8.02, 4.65, 32.32], [-7.77, 6.56, 32.32], [-6.78, 7.02, 30.72], [-9.02, 4.18, 30.71], [-8.03, 4.63, 29.08], [-7.8, 6.54, 29.12], [-6.78, 6.99, 27.53], [-9.04, 4.15, 27.47], [-7.96, 4.53, 25.83], [-7.77, 6.48, 25.96]], "largest_force_eV_per_A": 0.057}, "notes_on_the_results": {"warnings": ["Alone, the slab of Cr₂O₃ has states deep in its gap, as a face that isn't fully reconstructed does. Its bare levels, the dipole and the work may therefore be far from a real surface's, and so may the line-up where the crystals hardly bond.", "Alone, the slab of BP has states deep in its gap, as a face that isn't fully reconstructed does. Its bare levels, the dipole and the work may therefore be far from a real surface's, and so may the line-up where the crystals hardly bond."]}, "run_times": ["structure search with the learned potential PET-MAD and D3 (275 atoms): 1,029 s on 16 vCPUs (AMD EPYC).", "r²SCAN+rVV10 potentials and edges of a bulk crystal in our DFT code, 2 runs (2 to 10 atoms): 6 to 21 s each on 16 vCPUs (AMD EPYC, Intel Xeon).", "HSE06 band edges of a bulk crystal in our DFT code, 2 runs (2 to 10 atoms): 7 to 43 s each on 16 vCPUs (Intel Xeon).", "r²SCAN+rVV10 relaxation of a slab in our DFT code, 2 runs (275 atoms): 3,243 to 3,744 s each on 60 vCPUs (Intel Xeon).", "r²SCAN+rVV10 single point of a slab in our DFT code (275 atoms): 369 s on 60 vCPUs (Intel Xeon).", "r²SCAN+rVV10 relaxation of a slab in our DFT code, 2 runs (135 to 140 atoms): 102 to 1,438 s each on 16 vCPUs (Intel Xeon).", "r²SCAN+rVV10 single point of a slab in our DFT code, 2 runs (135 to 140 atoms): 54 to 244 s each on 16 vCPUs (Intel Xeon)."]}